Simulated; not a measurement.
{"formula": "SrTcF6", "space_group": "R-3", "property": "orbital make-up of the electronic states", "method": {"name": "r²SCAN, with Löwdin's projections of the states", "program": "our DFT code", "known_error": "In our tests on 61 crystals, our DFT code and VASP agreed within 0.05 eV on a centre and 1 point on a share nine times in ten, but another choice of orbitals often changes a share by 10 to 60% of itself, and typically moves a centre by 0.1 eV, or by 0.3 for an early metal's d and 0.7 for a metal's p."}, "notes": ["Our DFT code projects the states on free atoms' orbitals, made orthogonal by Löwdin's method, and our own script averages over energy, so counts and shares are approximate.", "A shell's centre is the mean energy of the middle 80% of its filled states, over all its element's atoms, and its marks are the means around their 10% and 90% points. Its count includes its share of the bonds, so a formally empty shell has one too.", "What a shell has below the lowest energy that is counted, as in the 2s bands of N, O and F, is left out, so its count can be short.", "Energies are from the valence-band top, and states are counted down to −12 eV. A shell may have gaps between its marks, so its centre is a mean and needn't be a level. Weight in a distant band can pull a mark far out, and the centre too.", "The shares of the highest filled and the lowest empty state are means over any states that are degenerate with them. Those within 0.3 eV can differ, since a flatter band nearby can outweigh that state.", "The rest of the states lies in shells that aren't named, such as most elements' outer s, or in no orbital, as between the atoms. Most metals' empty p shells aren't projected on, so their neighbours' counts and shares take in part of that weight.", "The empty d shell of Sr is projected on for the shares, and not for the counts.", "The d shell of Sr is wide enough to take in part of the neighbours' states, so its weight in the filled states can be too high.", "The remaining notes are on the crystal's structure and ground state.", "r²SCAN can choose the wrong magnetic order, or give one to a crystal that really has none."], "caution": "The crystal's structure or ground state is in some doubt; see the notes after the results.", "structure": {"cell": {"a": 7.131, "c": 7.048}, "sites": [["Sr", "3a", 0, 0, 0], ["Tc", "3b", 0, 0, 0.5], ["F", "18f", 0.0689, 0.2375, 0.6729]], "relaxed_in": "r²SCAN", "starting_structure": "a guess, made by putting other elements into another crystal's structure, and relaxing or resizing it with learned potentials"}, "values": {"filled_shells": {"Tc 4d": {"electrons_per_atom": 4.5, "centre_eV": -3.25, "lower_mark_eV": -6.3, "upper_mark_eV": -0.1}, "F 2p": {"electrons_per_atom": 5.6, "centre_eV": -4.06, "lower_mark_eV": -5.9, "upper_mark_eV": -2.7}}, "shares_within_0.3_eV_of_the_valence_band_top_percent": {"Tc 4d": 65, "F 2p": 33, "Sr 4d": 1, "the rest": 1}, "shares_within_0.3_eV_of_the_conduction_band_bottom_percent": {"Tc 4d": 82, "F 2p": 16, "Sr 4d": 1, "the rest": 1}, "shares_of_the_highest_filled_state_percent": {"Tc 4d": 62, "F 2p": 37, "Sr 4d": 1, "the rest": 1}, "shares_of_the_lowest_empty_state_percent": {"Tc 4d": 83, "F 2p": 14, "Sr 4d": 1, "the rest": 1}, "other_spins_edge_below_the_valence_band_top_eV": 2.46, "other_spins_edge_above_the_conduction_band_bottom_eV": 1.48, "top_and_bottom_have_opposite_spins": true}, "ground_state": {"method": "r²SCAN", "program": "our DFT code", "energy_above_hull_meV_per_atom": 0, "magnetic_order": "ferromagnetic", "kind_of_order_is_decided_in_this_method": false}, "notes_on_the_results": {"notes": ["The remaining notes are on the crystal's structure and ground state.", "The magnetic order is undecided, since the lowest states are too close to rank with confidence.", "The gap depends on the order: in r²SCAN and on the same k-points, another state, with opposed spins and no net moment, has a gap that is 0.18 eV wider.", "Without a U, the gap in r²SCAN of a compound with moments on an open d shell can be several times too narrow."]}, "run_times": {"this_property": ["Our DFT code, r²SCAN single point with density of states, 2 runs (8 atoms, 6×6×6 k-mesh, 12×12×12 k-mesh for the density of states, spin-polarised): 15 to 17 s each on 16 vCPUs (Intel Xeon).", "Of these, the runs added for the analysis of the shells (methods run: r²SCAN) used 4.0 vCPU-minutes.", "Of these, the runs added for the analysis of the band edges (methods run: r²SCAN) used 4.5 vCPU-minutes.", "A calculation may also rest on runs that weren't added for it."]}}